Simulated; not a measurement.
{"formula": "Rb2CeP2S7", "space_group": "C2", "property": "Bader charges", "method": {"name": "r²SCAN+rVV10, with Bader's analysis of the density", "program": "our DFT code", "known_error": "In our tests on over 100 crystals, our DFT code's and VASP's mean charges of an element differed by 0.01 e in the median, and by about 0.3 e at most, in perchlorates, where our DFT code's match a calculation with all the electrons."}, "notes": ["Sites are numbered by element in the order of the structure's list, and are given only where an element's atoms differ by 0.05 e or more.", "A Bader charge is not an oxidation state: in a salt it's usually smaller, and in an alloy it also counts how the atoms share the space.", "Our own script averages the atoms' charges, and gives any maximum of the density on a bond between two like atoms of a non-metal or metalloid to those atoms.", "The remaining notes are on the crystal's structure and ground state.", "r²SCAN leaves the 4f electron of trivalent Ce at the Fermi level, which can make an insulator a metal. A partly filled 4f shell has several states in r²SCAN, and a calculation can end in one that is up to 0.1 eV per atom above the lowest.", "r²SCAN+rVV10 can choose the wrong magnetic order, or give one to a crystal that really has none."], "caution": "The crystal's structure or ground state is in some doubt; see the notes after the results.", "structure": {"cell": {"a": 22.787, "b": 6.771, "c": 8.805, "beta": 100.77}, "sites": [["Rb", "4c", 0.0307, 0, 0.2671], ["Rb", "4c", 0.1969, 1.0095, 0.8638], ["Ce", "4c", 0.1562, 0.5162, 0.4523], ["P", "4c", 0.0292, 0.5001, 0.6159], ["P", "4c", 0.2025, 0.9772, 0.2751], ["S", "4c", 0.0258, 0.5003, 0.2311], ["S", "4c", 0.0796, 0.7481, 0.6143], ["S", "4c", 0.0809, 0.2565, 0.6099], ["S", "4c", 0.155, 0.2255, 0.2029], ["S", "4c", 0.1582, 0.7391, 0.1676], ["S", "4c", 0.2144, 0.4993, 0.7766], ["S", "4c", 0.2123, 0.9282, 0.5095]], "relaxed_in": "r²SCAN+rVV10", "starting_structure": "a guess, made by putting other elements into another crystal's structure, and relaxing or resizing it with learned potentials"}, "values": {"mean_charges_e": {"Rb": 0.84, "Ce": 1.92, "P": 1.51, "S": -0.95}, "charges_of_unlike_sites_e": {"P1": 1.39, "P2": 1.63}, "mean_basin_volumes_Å3": {"Rb": 27.6, "Ce": 20.3, "P": 10.2, "S": 31.4}}, "ground_state": {"method": "r²SCAN+rVV10", "program": "our DFT code", "energy_above_hull_meV_per_atom": 9, "magnetic_order": "ferromagnetic", "kind_of_order_is_decided_in_this_method": false}, "notes_on_the_results": {"notes": ["The basins leave out 5% of the cell, where the density is under 0.001 electrons per bohr³.", "The remaining notes are on the crystal's structure and ground state.", "The crystal's relaxation moved far from the starting structure.", "The magnetic order is undecided, since the lowest states are too close to rank with confidence.", "The gap depends on the order: in r²SCAN+rVV10 and on the same k-points, another state, with opposed spins and no net moment, has a gap that is 0.07 eV wider.", "Beside the open 4f shell of trivalent Ce, the gap in r²SCAN+rVV10 usually opens at the 4f levels, and one of this size was typically a third of HSE06's in our tests."]}, "run_times": {"this_property": ["Our DFT code, r²SCAN+rVV10 single point with Bader charges (24 atoms, 144 k-points, spin-polarised): 26 min on 16 vCPUs (Intel Xeon)."]}}